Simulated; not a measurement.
{"material": "amorphous Al₃₄Sr₂₇Si₂₀Mg₁₉ oxide", "family": "silicate, aluminate and oxynitride glasses", "design": {"Al": 34, "Mg": 19, "Sr": 27, "La": 0, "Y": 0, "Sc": 0, "Ta": 0, "Ti": 0, "nitrogen": 0}, "nominal_atomic_percent": {"Al": 14.35, "Sr": 11.39, "Si": 8.44, "Mg": 8.02, "O": 57.81}, "method": "One small cell of this glass, which a learned potential quenched from the melt. r²SCAN in the DFT code relaxed the atoms without spin, in a cell whose volume the potential had set, and HSE06 was run on the result. A gap lies between a cell's highest filled and lowest empty levels at Γ, so tail and defect states count. The formation energy is from the elements' crystals and O₂ and N₂ molecules, with no correction. The quench is many orders of magnitude faster than any real melt's, and the glass has no hydrogen or pores, so a deposited film may be denser or lighter. This composition may crystallise or unmix when it is really melted.", "check_against_measurements": "None of these values has been checked against measurements.", "atoms_in_the_cell": {"Al": 12, "Mg": 7, "O": 48, "Si": 7, "Sr": 9}, "shows_crystalline_order": false, "formation_energy_ev_per_atom": -3.114, "r2scan_gap_ev": 4.083, "hse06_gap_ev": 5.134, "relaxation": {"converged": true, "steps": 5, "energy_change_ev": -0.055, "largest_force_left_ev_per_angstrom": 0.054}, "structure_from_the_learned_potential": {"cubic_cell_side_angstrom": 10.458, "positions_angstrom": {"Al": [[9.578, 9.936, 1.816], [7.902, 8.225, 9.932], [7.418, 3.411, 8.062], [1.63, 1.555, 5.777], [0.177, 3.427, 7.9], [1.318, 4.002, 4.696], [3.615, 1.298, 3.836], [3.973, 0.626, 1.257], [3.774, 6.502, 0.941], [9.954, 2.794, 2.246], [0.333, 7.222, 9.186], [1.261, 4.636, 0.133]], "Mg": [[9.123, 2.42, 10.295], [5.379, 3.307, 5.421], [8.234, 6.095, 7.74], [4.006, 3.526, 0.681], [1.661, 1.914, 9.784], [5.983, 0.387, 5.877], [6.177, 0.589, 9.366]], "O": [[1.229, 6.76, 7.723], [7.253, 6.727, 3.451], [0.328, 6.117, 0.079], [0.768, 9.269, 1.714], [9.592, 6.177, 6.118], [5.836, 8.961, 5.18], [2.684, 0.238, 5.081], [2.359, 1.392, 7.494], [6.892, 7.021, 6.648], [1.462, 4.13, 8.894], [7.987, 0.255, 5.707], [10.384, 1.912, 8.804], [3.688, 2.408, 9.502], [6.039, 4.387, 3.804], [0.795, 8.157, 5.566], [1.144, 8.776, 9.523], [9.543, 1.145, 1.34], [0.744, 3.098, 0.837], [4.852, 6.588, 2.35], [5.622, 0.39, 0.768], [9.175, 9.902, 3.553], [9.043, 4.203, 7.998], [4.643, 6.294, 9.863], [4.986, 0.828, 7.697], [9.125, 7.563, 8.788], [6.607, 4.905, 8.627], [7.251, 9.507, 9.013], [3.841, 10.204, 2.773], [0.125, 4.072, 3.415], [2.56, 0.164, 0.218], [7.024, 3.104, 6.418], [4.147, 3.318, 6.975], [2.422, 2.634, 4.474], [5.238, 1.583, 4.503], [2.922, 8.04, 0.991], [7.526, 2.041, 9.144], [4.245, 7.713, 7.025], [0.04, 0.703, 5.595], [7.154, 6.676, 0.021], [4.964, 6.479, 4.908], [0.64, 3.209, 6.194], [5.798, 4.321, 0.65], [2.798, 5.053, 0.877], [3.873, 2.184, 2.081], [1.702, 5.61, 5.362], [8.491, 8.757, 1.07], [8.616, 3.631, 1.407], [8.928, 2.052, 3.787]], "Si": [[1.84, 9.155, 0.492], [5.792, 5.976, 3.575], [0.695, 6.653, 6.154], [9.162, 0.69, 4.652], [6.076, 5.508, 10.05], [5.503, 7.593, 6.037], [3.858, 2.02, 7.897]], "Sr": [[3.432, 5.491, 7.759], [2.294, 8.652, 3.7], [8.903, 5.99, 1.662], [9.095, 0.121, 7.909], [8.559, 4.205, 5.007], [6.07, 8.982, 2.476], [8.446, 8.152, 5.164], [6.585, 2.489, 2.232], [2.541, 9.307, 7.257]]}}, "structure_relaxed_by_dft": {"cubic_cell_side_angstrom": 10.458, "positions_angstrom": {"Al": [[9.59, 9.93, 1.815], [7.905, 8.239, 9.925], [7.417, 3.41, 8.074], [1.635, 1.557, 5.776], [0.184, 3.429, 7.906], [1.316, 4.006, 4.708], [3.626, 1.284, 3.83], [3.973, 0.611, 1.261], [3.775, 6.492, 0.935], [9.969, 2.801, 2.248], [0.32, 7.206, 9.196], [1.264, 4.632, 0.129]], "Mg": [[9.124, 2.41, 10.309], [5.38, 3.302, 5.425], [8.225, 6.095, 7.729], [3.996, 3.514, 0.681], [1.668, 1.905, 9.779], [5.978, 0.396, 5.869], [6.168, 0.593, 9.363]], "O": [[1.206, 6.752, 7.729], [7.25, 6.726, 3.441], [0.316, 6.104, 0.086], [0.781, 9.245, 1.736], [9.588, 6.186, 6.093], [5.847, 8.964, 5.17], [2.692, 0.234, 5.083], [2.355, 1.402, 7.494], [6.885, 7.034, 6.645], [1.479, 4.127, 8.892], [7.985, 0.258, 5.692], [10.385, 1.916, 8.817], [3.691, 2.397, 9.501], [6.039, 4.386, 3.811], [0.807, 8.156, 5.572], [1.136, 8.756, 9.546], [9.577, 1.139, 1.343], [0.744, 3.1, 0.831], [4.857, 6.583, 2.348], [5.617, 0.382, 0.764], [9.174, 9.902, 3.545], [9.045, 4.208, 7.999], [4.637, 6.311, 9.85], [4.976, 0.833, 7.695], [9.121, 7.558, 8.788], [6.603, 4.916, 8.625], [7.265, 9.528, 9.011], [3.855, 10.188, 2.779], [0.126, 4.088, 3.422], [2.556, 0.144, 0.232], [7.014, 3.107, 6.43], [4.147, 3.319, 6.971], [2.426, 2.636, 4.482], [5.247, 1.59, 4.49], [2.925, 8.025, 0.993], [7.527, 2.039, 9.152], [4.236, 7.741, 7.01], [0.044, 0.707, 5.582], [7.14, 6.688, 0.02], [4.972, 6.476, 4.913], [0.634, 3.209, 6.197], [5.782, 4.333, 0.642], [2.797, 5.049, 0.879], [3.866, 2.168, 2.077], [1.696, 5.616, 5.372], [8.503, 8.76, 1.061], [8.617, 3.624, 1.419], [8.938, 2.054, 3.785]], "Si": [[1.843, 9.137, 0.508], [5.794, 5.973, 3.579], [0.688, 6.657, 6.156], [9.164, 0.691, 4.644], [6.064, 5.521, 10.04], [5.498, 7.605, 6.028], [3.852, 2.025, 7.894]], "Sr": [[3.416, 5.491, 7.728], [2.322, 8.641, 3.729], [8.885, 5.975, 1.657], [9.077, 0.169, 7.895], [8.57, 4.172, 5.031], [6.072, 8.981, 2.461], [8.434, 8.158, 5.155], [6.574, 2.504, 2.232], [2.557, 9.332, 7.268]]}}, "run_times": ["a learned potential's quench at 7 K/ps in LAMMPS, 4 melts to a run, 4 runs (403 atoms): 3,162 to 3,589 s each on 4 vCPUs (AMD EPYC, Intel Xeon).", "a learned potential's quench of 6 small cells in LAMMPS (81 atoms): 229 s on 4 vCPUs (AMD EPYC).", "r²SCAN relaxation, 6 runs (81 to 83 atoms): 19 to 75 s each on 16 vCPUs (AMD EPYC, Intel Xeon).", "r²SCAN single point, 6 runs (81 to 83 atoms): 5 to 15 s each on 16 vCPUs (AMD EPYC, Intel Xeon).", "HSE06 single point, 6 runs (81 to 83 atoms): 14 to 27 s each on 16 vCPUs (AMD EPYC, Intel Xeon)."]}